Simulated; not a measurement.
{"property": "energy of slip along a plane", "host": "InAs", "host_structure": "zinc-blende", "slip": "slip by 1/6[1 1 -2] on (1 1 1), in the glide set", "condition": "10×10²⁰ free holes per cm³", "series": ["The slip by 1/6[1 1 -2] on (1 1 1), in the glide set in zinc-blende InAs, by free carriers"], "definition": "It's the generalised stacking-fault energy: the excess over the perfect crystal, for each unit of area, as the crystal above a plane slips on that below. Its highest value is the unstable fault energy, and isn't a dislocation's Peierls barrier. On the straight path the atoms and the cell relax only along the normal. No atom relaxes along the vector, and the plane keeps its smallest cell, so a lower route may exist. The carriers have a uniform background of opposite charge in place of dopants, in the neutral crystal's lattice. The smearing weakens their binding, and a deep level can draw only on the carriers of this short cell.", "method": "r²SCAN, with plane waves and PAW, in a leaning periodic cell of 12 atoms with no vacuum, and one slip plane in its 21 Å. The learned potential PET-MAD mapped 99 shifts, up to 0.9 Å to either side of the straight path, in the unstrained neutral crystal. It found no route over 4% lower, and r²SCAN's top fell by under 2% when it was shaken and freed sideways. The plane waves faded out smoothly about a cutoff of 390 eV, with Gaussian smearing of 0.1 eV, and energies are taken to zero width. It was relaxed on 9×9×1 k-points, and its energy is on 19×19×2. The DFT code's search for lower electronic states ran on each final structure, and included magnetic ones. HSE06, PBEsol and LDA repeated the highest points and the end as single points on r²SCAN's structures, at 300, 300 and 300 eV. The structures were scaled by 0.996 for PBEsol and 0.986 for LDA, which brings the pure host to that functional's own volume. HSE06 took the coarser mesh, and its energies add r²SCAN's change from that to the finer one. There is no spin–orbit coupling, and no vibration or temperature. Neighbours are listed out to 3.23 Å, or to 1.22 times the nearest one's distance if that is more.", "known_errors": "The energy of slip hasn't been checked against measurements. Cells half as long again moved six curves' tops by 0.3% on average. A search on a wider grid, with about four times the points, found no lower unbroken path for any of 20 curves drawn at random. The effect of strain or of carriers hasn't been checked against measurements.", "doubts": ["Some of these results are doubtful; see the notes after them."], "geometry_r2SCAN": {"vector_in_the_printed_cells_ang": [2.16, 1.247, 0.0], "its_length_ang": 2.494, "gap_between_the_atomic_planes_ang": 0.882}, "straight_path": {"highest_energy_mJ_per_m2": {"r2SCAN": 847, "HSE06": 819, "PBEsol": 846, "LDA": 910}, "agreement": "The methods agree on the sign. They span 91, or 11% of their mean size.", "its_share_of_the_vector": 0.5, "steepest_slope_r2SCAN_GPa": 11.23, "curve_r2SCAN": {"share_of_the_vector": [0.1, 0.2, 0.3, 0.4, 0.5, 0.6, 0.7, 0.8, 0.9, 1.0], "energy_mJ_per_m2": [156, 429, 658, 798, 847, 806, 672, 449, 180, 27.9], "restoring_stress_GPa": [10.2, 10.67, 7.6, 3.8, 0.16, -3.52, -7.36, -10.49, -10.06, 0.0], "expansion_along_the_normal_ang": [0.08, 0.19, 0.27, 0.34, 0.35, 0.33, 0.28, 0.2, 0.1, 0.05], "shortest_distance_across_the_plane_ang": ["As–In 2.57", "As–In 2.54", "As–In 2.53", "As–In 2.53", "As–In 2.53", "As–In 2.53", "As–In 2.53", "As–In 2.54", "As–In 2.57", "As–In 2.65"]}, "at_the_highest_point_r2SCAN": {"on_the_coarser_mesh_mJ_per_m2": 840, "nearest_inequivalent_atoms": [{"element": "As", "height_ang": -4.17, "neighbours_ang": "3 In at 2.636, 1 In at 2.661", "bader_charge_e": -0.8}, {"element": "In", "height_ang": -3.31, "neighbours_ang": "3 As at 2.636, 1 As at 2.651", "bader_charge_e": 0.88}, {"element": "As", "height_ang": -0.66, "neighbours_ang": "2 In at 2.533, 1 In at 2.651", "bader_charge_e": -0.76}, {"element": "In", "height_ang": 0.66, "neighbours_ang": "2 As at 2.533, 1 As at 2.598", "bader_charge_e": 0.82}, {"element": "As", "height_ang": 3.26, "neighbours_ang": "1 In at 2.598, 3 In at 2.651", "bader_charge_e": -0.81}, {"element": "In", "height_ang": 4.16, "neighbours_ang": "1 As at 2.623, 3 As at 2.651", "bader_charge_e": 0.87}], "cell_ang": [[4.32, 0.0, 0.0], [2.16, 3.741, 0.0], [1.08, 0.624, 21.51]], "atoms_ang": ["In 2.160 1.247 0.343", "As 2.160 1.247 2.990", "In 4.320 2.494 3.853", "As 4.320 2.494 6.513", "In 6.480 3.741 7.366", "As 6.480 3.741 10.017", "In 3.240 1.871 11.341", "As 3.240 1.871 13.939", "In 5.400 3.118 14.836", "As 5.400 3.118 17.459", "In 1.080 0.624 18.344", "As 1.080 0.624 20.979"]}}, "energy_at_the_straight_path's_end_mJ_per_m2": {"r2SCAN": 27.9, "HSE06": 23.7, "PBEsol": 29.9, "LDA": 33.4}, "perfect_crystal_r2SCAN": {"space_group": "F-43m (216)", "unstrained_cell_to_which_the_indices_refer": {"a_ang": 6.109, "b_ang": 6.109, "c_ang": 6.109, "alpha": 90.0, "beta": 90.0, "gamma": 90.0}, "bulk_modulus_at_fixed_shape_and_sites_GPa": 57, "unstrained_gap_eV": 0.09, "atoms": [{"element": "In", "neighbours_ang": "4 As at 2.645", "bader_charge_e": 0.86}, {"element": "As", "neighbours_ang": "4 In at 2.645", "bader_charge_e": -0.8}]}, "notes_on_the_results": {"doubts": ["In HSE06 the DFT code warned of gap_may_close. That is a numerical caution on a cell with little or no gap, and not a finding."]}, "run_times": ["r²SCAN relaxation of the perfect crystal, in the DFT code (2 atoms): 10 s on 8 vCPUs (AMD EPYC).", "a search of paths of slip on the learned potential PET-MAD (8 atoms): 16 s on 16 vCPUs (AMD EPYC).", "r²SCAN single points of the perfect crystal, in the DFT code (12 atoms): 63 s on 8 vCPUs (AMD EPYC).", "r²SCAN relaxations and single points along a slip, in the DFT code, 2 runs (12 atoms): 207 to 2,142 s each on 16 vCPUs (AMD EPYC, Intel Xeon Platinum 8259CL).", "HSE06 single points on r²SCAN's structures, in the DFT code (12 atoms): 276 s on 16 vCPUs (AMD EPYC).", "PBEsol search for the perfect crystal's volume, in the DFT code (2 atoms): 4 s on 8 vCPUs (AMD EPYC).", "PBEsol single points on r²SCAN's structures, in the DFT code (12 atoms): 101 s on 16 vCPUs (AMD EPYC 9755).", "LDA search for the perfect crystal's volume, in the DFT code (2 atoms): 4 s on 8 vCPUs (AMD EPYC).", "LDA single points on r²SCAN's structures, in the DFT code (12 atoms): 159 s on 16 vCPUs (AMD EPYC 9755)."]}